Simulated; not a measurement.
{"series": "Local modes of Al_Si–C_i in silicon, by charge", "what_changes": "the charge", "about": "These values are gathered from the members' own records, and the series may have further members that aren't given here. A pair of members is compared in the methods that have both. The methods disagree on it if two put it in opposite orders, each by more than any stated margin, and it's otherwise too close to tell if one is within that margin. Signs are counted likewise. A percentage is null where the mean size is within the margin. Agreement between methods doesn't show that they're right.", "quantities": [{"quantity": "the harmonic wavenumber of the highest local vibrational mode of the defect's light atoms and their neighbours, in cm⁻¹", "methods_and_checks": ["Plane-wave PAW DFT in VASP, by finite displacements, in cells of 64 to 224 sites. Each method relaxes the defect itself, on one fixed lattice. A mode counts as local only outside the host's phonon bands, so a defect with none may still vibrate faster than one whose mode lies in a gap between them. Another method's value is for the mode that is highest in r²SCAN, though it may not be that method's own highest. It's r²SCAN's value times their ratio, which may be from a smaller cell or fewer k-points. A small v is a vacancy. For modes of heavier atoms, r²SCAN passed a check against 45 measured lines in semiconductors, with none in an oxide. It found no mode for one. Its harmonic values of the rest were 2.0% off on average and 9% at worst, and its changes between defects in one host were 8% off, with the right sign in 269 of the 270 that were over 3%. HSE06 was about 2% off, and PBEsol and RPBE 3 to 4% too low."], "members": [{"member": "-1", "note": "In r²SCAN it lies 111% above the host's phonon bands. The light atom with the largest share is C (84%), which is nearest to Si at 1.76 Å and Si at 1.78 Å.", "r²SCAN": 1097.0, "HSE06": 1110.0, "PBEsol": 1070.0, "RPBE": 1074.0}, {"member": "0", "note": "In r²SCAN it lies 84% above the host's phonon bands. The light atom with the largest share is C (83%), which is nearest to Si at 1.81 Å and Si at 1.81 Å.", "r²SCAN": 954.0, "HSE06": 956.0, "PBEsol": 959.0, "RPBE": 949.0}], "agreement": {"margin": 10.0, "all methods": {"on_each_member's_sign": {"agree": 2, "disagree": 0}, "on_each_pair's_order": {"agree": 1, "disagree": 0}}, "HSE06 against r²SCAN": {"on_each_member's_sign": {"agree": 2, "disagree": 0}, "on_each_pair's_order": {"agree": 1, "disagree": 0}, "mean_difference": 7.5, "mean_absolute_difference_as_percent_of_the_mean_size": 0.7, "mean_absolute_difference_in_changes_between_members_as_percent_of_their_mean_size": 7.7}, "PBEsol against r²SCAN": {"on_each_member's_sign": {"agree": 2, "disagree": 0}, "on_each_pair's_order": {"agree": 1, "disagree": 0}, "mean_difference": -11.0, "mean_absolute_difference_as_percent_of_the_mean_size": 1.6, "mean_absolute_difference_in_changes_between_members_as_percent_of_their_mean_size": 22.4}, "RPBE against r²SCAN": {"on_each_member's_sign": {"agree": 2, "disagree": 0}, "on_each_pair's_order": {"agree": 1, "disagree": 0}, "mean_difference": -14.0, "mean_absolute_difference_as_percent_of_the_mean_size": 1.4, "mean_absolute_difference_in_changes_between_members_as_percent_of_their_mean_size": 12.6}}}]}